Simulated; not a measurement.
{"material": "F-43m ZnSe(110) on Pbcn CaNb₂O₆(100)", "family": "junctions of semiconductors and insulators", "design": {"substrate": "CaNb2O6", "film": "ZnSe", "fit": 1}, "method": "One abrupt interface between two stoichiometric slabs in vacuum, at 0 K, with the film strained to the substrate. Indices are on the axes of each space group's standard setting. Each crystal was relaxed beforehand in r²SCAN+rVV10 in VASP. The learned potential PET-MAD ranked its faces and endings, and with D3 chose the arrangement, and but for magnetic metals and some other magnets set the film's thinning and inner displacements and each slab's far face, which DFT holds as they are. r²SCAN+rVV10 in our DFT code (PAW, 480 eV, dipole correction) relaxed up to 6 Å on each side of the interface, and the same atoms of each slab alone, for up to three pairs of endings. The values are those of the pair with the highest work of separation less the cost of its two cuts, which is the potential's less what the bare slabs gain in DFT. Band edges are those of the unstrained bulk crystals in HSE06, plus any spin–orbit shift from r²SCAN in VASP, lined up by the atoms' potentials in each slab's middle, and followed to the interface along any field there.", "check_against_measurements": {"summary": "The valence offsets were compared with published measurements on 103 pairs, whatever face was measured, and the conduction offsets on 40, many of them derived from measured gaps. They were 0.91 and 0.93 eV off (root mean square). Half of the valence offsets were within 0.38 eV, but 19 missed by over 1 eV, and the worst by 3.9 eV. Sorted afterwards, those with a face that is said to be made neutral by a partly filled plane, or with a warning of a field, did no better than predicting no change, and those with a gap of over 6 eV were about 1.2 eV off. The work and the dipole are unchecked. About a fifth of the library was added after this comparison: most of its magnets, ordered alloys and semimetals, every crystal of over 24 atoms, and those with Pr, Nd or a noble gas.", "properties": {"valence offset": {"bar": "missed, with a mean error in a change of 0.92 eV, against a bar of 0.35 and 1.76 for predicting no change", "least_change_taken_as_resolved": "0.95 eV"}, "conduction offset": {"bar": "missed, with a mean error in a change of 0.70 eV, against a bar of 0.35 and 1.42 for predicting no change", "least_change_taken_as_resolved": "0.95 eV"}}}, "known_limit": "Our DFT code often warns that a k-mesh, which is shifted off Γ, lacks the crystal's symmetry. For 107 bulk crystals with that warning, the HSE06 gaps were within 0.1 eV of VASP's. Its effect on the slabs is untested.", "warnings": ["Only those faces of CaNb₂O₆ that have small cells were tried, so it may have one of lower energy.", "Nothing tests how far the two crystals would react in time, or whether this interface could be grown. Other faces, endings or oxygen contents can give very different values."], "caution": "Some of these results are doubtful; see the notes after them.", "substrate": {"formula": "CaNb2O6", "space_group": "Pbcn", "lattice_lengths_A": [14.981, 5.737, 5.206], "face": "(100)", "cells_in_the_ending": 1, "outer_planes_before_relaxing": "Ca, O₄ at 1.4 Å, Nb₂ at 2.5 Å (the cut goes through a plane of Ca₂, and leaves it partly filled, with Ca)", "on_the_relaxed_bare_face": "each element's outermost atom lies at a depth of 0.0 Å for Ca, 0.8 Å for O and 2.0 Å for Nb", "hse06_gap_eV": 5.28, "r2scan_rvv10_gap_without_spin_orbit_coupling_eV": 4.18, "spin_orbit_coupling_included": true, "bare_ionisation_energy_eV": 4.62, "bare_electron_affinity_eV": -0.66}, "film": {"formula": "ZnSe", "space_group": "F-43m", "lattice_lengths_A": [5.645, 5.645, 5.645], "face": "(110)", "cells_in_the_ending": 1, "outer_planes_before_relaxing": "ZnSe, ZnSe at 2.0 Å", "on_the_relaxed_bare_face": "each element's outermost atom lies at a depth of 0.0 Å for Se and 0.7 Å for Zn", "note": "The lattice lengths are the unstrained crystal's, and the bare levels the strained film's.", "hse06_gap_eV": 2.34, "r2scan_rvv10_gap_without_spin_orbit_coupling_eV": 1.87, "spin_orbit_coupling_included": true, "bare_ionisation_energy_eV": 6.17, "bare_electron_affinity_eV": 3.83}, "fit": "4 cells of ZnSe(110) on 3 of CaNb₂O₆(100), with [001] along [010], in 89.6 Å² and 242 atoms; the film is strained by +1.6% and −2.2% in the plane and −0.1% along its normal", "values": {"valence_offset_eV": 1.82, "conduction_offset_eV": -1.12, "work_of_separation_J_per_m2": 0.74, "shortest_distance_across_A": 1.94, "interface_dipole_eV": 3.37, "alignment": "straddling (type I), with the lower conduction edge in ZnSe and the higher valence edge in ZnSe"}, "standard_errors": {}, "definitions": {"valence_offset_eV": "The film's valence edge less the substrate's.", "conduction_offset_eV": "The film's conduction edge less the substrate's.", "work_of_separation_J_per_m2": "The energy to part the interface into two relaxed slabs, with the film still strained.", "shortest_distance_across_A": "The shortest distance between an atom of the substrate and one of the film.", "interface_dipole_eV": "How far joining raises the film's levels against the substrate's, from where a common vacuum level puts them."}, "search": ["the learned potential PET-MAD, with D3's dispersion, relaxed 32 placings, and has a work of separation of 0.78 J/m² for this one", "CaNb₂O₆ ends, before relaxing and in one cell of its face, in Ca, O₄ at 1.4 Å, Nb₂ at 2.5 Å (the cut goes through a plane of Ca₂, and leaves it partly filled, with Ca)", "ZnSe ends, before relaxing and in one cell of its face, in ZnSe, ZnSe at 2.0 Å"], "other_endings": [], "bonding": "shortest distance across 1.94 Å (Zn–O, the film's atom first); contacts within 1.17 times their covalent radii and 0.7 Å of both atoms' shortest: Zn–O 3.3 per nm² at 1.94–1.97 Å, Se–Ca 4.5 per nm² at 2.97–3.27 Å", "structure": {"cell_A": [[0.0, 5.737, 0.0], [-15.619, 0.0, 0.0], [0.0, 0.0, 56.0]], "symbols": "Ca O O O O Nb Nb O O O O Nb Nb O O O O Ca Ca O O O O Nb Nb O O O O Nb Nb O O O O Ca Ca O O O O Nb Nb O O O O Nb Nb O O O O Ca Ca O O O O Nb Nb O O O O Nb Nb O O O O Ca Ca O O O O Nb Nb O O O O Nb Nb O O O O Ca Ca O O O O Nb Nb O O O O Nb Nb O O O O Ca Ca O O O O Nb Nb O O O O Nb Nb O O O O Ca Ca O O O O Nb Nb O O O O Nb Nb O O O O Ca Ca O O O O Nb Nb O O O O Nb Nb O O O O Ca Zn Se Zn Se Zn Se Zn Se Zn Se Zn Se Zn Se Zn Se Zn Se Zn Se Zn Se Zn Se Zn Se Zn Se Zn Se Zn Se Zn Se Zn Se Zn Se Zn Se Zn Se Zn Se Zn Se Zn Se Zn Se Zn Se Zn Se Zn Se Zn Se Zn Se Zn Se Zn Se Zn Se Zn Se Zn Se Zn Se Zn Se Zn Se Zn Se Zn Se", "substrate_atoms": 162, "positions_from_the_learned_potential_A": [[-6.43, 4.19, 7.18], [-7.25, 2.34, 7.96], [-9.83, 3.45, 8.1], [-5.35, 0.3, 8.17], [-7.86, 5.35, 8.26], [-6.76, 1.12, 9.15], [-9.36, 4.71, 9.27], [-8.48, 0.84, 10.35], [-5.86, 4.96, 10.4], [-5.86, 2.09, 10.57], [-8.46, 3.67, 10.62], [-9.38, 1.8, 11.76], [-6.77, 3.94, 11.77], [-7.87, 2.48, 12.76], [-5.27, 3.26, 12.76], [-9.92, 0.54, 12.91], [-7.32, 5.2, 12.91], [-6.51, 1.29, 14.24], [-9.11, 4.45, 14.24], [-5.7, 5.2, 15.57], [-8.3, 0.54, 15.57], [-7.75, 3.26, 15.72], [-10.35, 2.48, 15.72], [-6.25, 3.94, 16.71], [-8.85, 1.79, 16.71], [-9.77, 3.66, 17.87], [-7.16, 2.08, 17.87], [-7.16, 4.95, 18.09], [-9.77, 0.79, 18.09], [-8.85, 4.66, 19.26], [-6.25, 1.07, 19.26], [-10.35, 5.35, 20.25], [-7.75, 0.39, 20.25], [-8.3, 3.41, 20.4], [-5.7, 2.33, 20.4], [-9.11, 1.58, 21.73], [-6.51, 4.16, 21.73], [-7.32, 2.33, 23.06], [-9.92, 3.41, 23.06], [-5.27, 0.39, 23.21], [-7.87, 5.35, 23.21], [-6.74, 1.08, 24.2], [-9.35, 4.67, 24.18], [-8.48, 0.77, 25.37], [-5.89, 4.95, 25.35], [-5.85, 2.06, 25.59], [-8.5, 3.63, 25.57], [-9.29, 1.84, 26.75], [-6.77, 3.92, 26.76], [-7.8, 2.39, 27.65], [-5.2, 3.33, 27.64], [-10.05, 0.69, 28.01], [-7.39, 5.1, 27.95], [-9.19, 4.64, 29.13], [-1.23, 4.19, 7.18], [-2.04, 2.34, 7.96], [-4.62, 3.45, 8.1], [-0.14, 0.3, 8.17], [-2.66, 5.35, 8.26], [-1.56, 1.12, 9.15], [-4.16, 4.71, 9.27], [-3.27, 0.84, 10.35], [-0.65, 4.96, 10.4], [-0.65, 2.09, 10.57], [-3.25, 3.67, 10.62], [-4.17, 1.8, 11.76], [-1.56, 3.94, 11.77], [-2.66, 2.48, 12.76], [-0.06, 3.26, 12.76], [-4.72, 0.54, 12.91], [-2.11, 5.2, 12.91], [-1.3, 1.29, 14.24], [-3.9, 4.45, 14.24], [-0.49, 5.2, 15.57], [-3.09, 0.54, 15.57], [-2.54, 3.26, 15.72], [-5.15, 2.48, 15.72], [-1.04, 3.94, 16.71], [-3.64, 1.79, 16.71], [-4.56, 3.66, 17.87], [-1.96, 2.08, 17.87], [-1.96, 4.95, 18.09], [-4.56, 0.79, 18.09], [-3.64, 4.66, 19.26], [-1.04, 1.07, 19.26], [-5.15, 5.35, 20.25], [-2.54, 0.39, 20.25], [-3.09, 3.41, 20.4], [-0.49, 2.33, 20.4], [-3.9, 1.58, 21.73], [-1.3, 4.16, 21.73], [-2.11, 2.33, 23.06], [-4.72, 3.41, 23.06], [-0.06, 0.39, 23.21], [-2.66, 5.35, 23.21], [-1.59, 1.04, 24.18], [-4.18, 4.65, 24.22], [-3.26, 0.78, 25.38], [-0.62, 4.92, 25.36], [-0.67, 1.98, 25.63], [-3.21, 3.67, 25.55], [-4.16, 1.77, 26.8], [-1.53, 3.88, 26.75], [-2.7, 2.55, 27.76], [-15.54, 3.26, 27.63], [-4.64, 0.51, 27.94], [-1.96, 5.12, 27.93], [-3.82, 4.42, 28.91], [-11.64, 4.19, 7.18], [-12.45, 2.34, 7.96], [-15.04, 3.45, 8.1], [-10.56, 0.3, 8.17], [-13.07, 5.35, 8.26], [-11.97, 1.12, 9.15], [-14.57, 4.71, 9.27], [-13.68, 0.84, 10.35], [-11.07, 4.96, 10.4], [-11.07, 2.09, 10.57], [-13.66, 3.67, 10.62], [-14.58, 1.8, 11.76], [-11.97, 3.94, 11.77], [-13.08, 2.48, 12.76], [-10.47, 3.26, 12.76], [-15.13, 0.54, 12.91], [-12.53, 5.2, 12.91], [-11.71, 1.29, 14.24], [-14.32, 4.45, 14.24], [-10.9, 5.2, 15.57], [-13.51, 0.54, 15.57], [-12.96, 3.26, 15.72], [-15.56, 2.48, 15.72], [-11.45, 3.94, 16.71], [-14.06, 1.79, 16.71], [-14.97, 3.66, 17.87], [-12.37, 2.08, 17.87], [-12.37, 4.95, 18.09], [-14.97, 0.79, 18.09], [-14.06, 4.66, 19.26], [-11.45, 1.07, 19.26], [-15.56, 5.35, 20.25], [-12.96, 0.39, 20.25], [-13.51, 3.41, 20.4], [-10.9, 2.33, 20.4], [-14.32, 1.58, 21.73], [-11.71, 4.16, 21.73], [-12.53, 2.33, 23.06], [-15.13, 3.41, 23.06], [-10.47, 0.39, 23.21], [-13.08, 5.35, 23.21], [-11.98, 1.08, 24.19], [-14.58, 4.65, 24.2], [-13.64, 0.76, 25.39], [-11.06, 4.99, 25.38], [-11.09, 2.12, 25.59], [-13.62, 3.66, 25.57], [-14.64, 1.68, 26.77], [-11.93, 3.9, 26.67], [-12.99, 2.4, 27.65], [-10.36, 3.38, 27.66], [-14.94, 0.47, 28.03], [-12.44, 5.08, 28.02], [-14.26, 4.26, 29.06], [-4.64, 4.01, 48.17], [-6.59, 5.17, 48.82], [-2.68, 0.71, 46.76], [-4.64, 2.18, 46.65], [-4.63, 3.61, 44.66], [-2.68, 5.07, 44.7], [-2.68, 0.73, 42.69], [-4.63, 2.18, 42.69], [-4.63, 3.6, 40.7], [-2.68, 5.05, 40.7], [-2.68, 0.73, 38.71], [-4.63, 2.18, 38.71], [-4.63, 3.6, 36.71], [-2.68, 5.05, 36.71], [-2.7, 0.77, 34.77], [-4.66, 2.19, 34.74], [-4.73, 3.65, 32.78], [-2.7, 5.06, 32.77], [-2.66, 1.21, 31.36], [-4.66, 2.27, 30.77], [-8.54, 4.01, 48.17], [-10.49, 5.17, 48.82], [-6.59, 0.71, 46.76], [-8.54, 2.18, 46.65], [-8.54, 3.61, 44.66], [-6.59, 5.07, 44.7], [-6.59, 0.73, 42.69], [-8.54, 2.18, 42.69], [-8.54, 3.6, 40.7], [-6.59, 5.05, 40.7], [-6.59, 0.73, 38.71], [-8.54, 2.18, 38.71], [-8.54, 3.6, 36.71], [-6.59, 5.05, 36.71], [-6.63, 0.72, 34.73], [-8.56, 2.17, 34.75], [-8.71, 3.53, 32.72], [-6.67, 5.06, 32.73], [-6.74, 1.22, 31.23], [-8.76, 2.18, 30.75], [-12.45, 4.01, 48.17], [-14.4, 5.17, 48.82], [-10.49, 0.71, 46.76], [-12.44, 2.18, 46.65], [-12.44, 3.61, 44.66], [-10.49, 5.07, 44.7], [-10.49, 0.73, 42.69], [-12.44, 2.18, 42.69], [-12.44, 3.6, 40.7], [-10.49, 5.05, 40.7], [-10.49, 0.73, 38.71], [-12.44, 2.18, 38.71], [-12.44, 3.6, 36.71], [-10.49, 5.05, 36.71], [-10.47, 0.64, 34.62], [-12.42, 2.16, 34.73], [-12.19, 3.56, 32.77], [-10.48, 5.15, 32.52], [-11.84, 1.13, 28.58], [-12.5, 2.32, 30.67], [-0.73, 4.01, 48.17], [-2.69, 5.17, 48.82], [-14.4, 0.71, 46.76], [-0.73, 2.18, 46.65], [-0.73, 3.61, 44.66], [-14.4, 5.07, 44.7], [-14.4, 0.73, 42.69], [-0.73, 2.18, 42.69], [-0.73, 3.6, 40.7], [-14.4, 5.05, 40.7], [-14.4, 0.73, 38.71], [-0.73, 2.18, 38.71], [-0.73, 3.6, 36.71], [-14.4, 5.05, 36.71], [-14.37, 0.72, 34.72], [-0.72, 2.18, 34.72], [-0.71, 3.65, 32.76], [-14.34, 5.03, 32.69], [-14.46, 1.25, 31.33], [-0.78, 2.4, 30.68]], "relaxed_positions_A": [[-6.43, 4.19, 7.18], [-7.25, 2.34, 7.96], [-9.83, 3.45, 8.1], [-5.35, 0.3, 8.17], [-7.86, 5.35, 8.26], [-6.76, 1.12, 9.15], [-9.36, 4.71, 9.27], [-8.48, 0.84, 10.35], [-5.86, 4.96, 10.4], [-5.86, 2.09, 10.57], [-8.46, 3.67, 10.62], [-9.38, 1.8, 11.76], [-6.77, 3.94, 11.77], [-7.87, 2.48, 12.76], [-5.27, 3.26, 12.76], [-9.92, 0.54, 12.91], [-7.32, 5.2, 12.91], [-6.51, 1.29, 14.24], [-9.11, 4.45, 14.24], [-5.7, 5.2, 15.57], [-8.3, 0.54, 15.57], [-7.75, 3.26, 15.72], [-10.35, 2.48, 15.72], [-6.25, 3.94, 16.71], [-8.85, 1.79, 16.71], [-9.77, 3.66, 17.87], [-7.16, 2.08, 17.87], [-7.16, 4.95, 18.09], [-9.77, 0.79, 18.09], [-8.85, 4.66, 19.26], [-6.25, 1.07, 19.26], [-10.35, 5.35, 20.25], [-7.75, 0.39, 20.25], [-8.3, 3.41, 20.4], [-5.7, 2.33, 20.4], [-9.11, 1.58, 21.73], [-6.51, 4.16, 21.73], [-7.32, 2.33, 23.06], [-9.92, 3.41, 23.06], [-5.27, 0.39, 23.21], [-7.87, 5.35, 23.21], [-6.75, 1.08, 24.2], [-9.35, 4.67, 24.18], [-8.48, 0.77, 25.37], [-5.88, 4.94, 25.35], [-5.84, 2.06, 25.58], [-8.49, 3.63, 25.57], [-9.29, 1.84, 26.76], [-6.78, 3.93, 26.76], [-7.77, 2.37, 27.64], [-5.21, 3.34, 27.64], [-10.06, 0.7, 28.01], [-7.42, 5.09, 27.94], [-9.21, 4.66, 29.15], [-1.23, 4.19, 7.18], [-2.04, 2.34, 7.96], [-4.62, 3.45, 8.1], [-0.14, 0.3, 8.17], [-2.66, 5.35, 8.26], [-1.56, 1.12, 9.15], [-4.16, 4.71, 9.27], [-3.27, 0.84, 10.35], [-0.65, 4.96, 10.4], [-0.65, 2.09, 10.57], [-3.25, 3.67, 10.62], [-4.17, 1.8, 11.76], [-1.56, 3.94, 11.77], [-2.66, 2.48, 12.76], [-0.06, 3.26, 12.76], [-4.72, 0.54, 12.91], [-2.11, 5.2, 12.91], [-1.3, 1.29, 14.24], [-3.9, 4.45, 14.24], [-0.49, 5.2, 15.57], [-3.09, 0.54, 15.57], [-2.54, 3.26, 15.72], [-5.15, 2.48, 15.72], [-1.04, 3.94, 16.71], [-3.64, 1.79, 16.71], [-4.56, 3.66, 17.87], [-1.96, 2.08, 17.87], [-1.96, 4.95, 18.09], [-4.56, 0.79, 18.09], [-3.64, 4.66, 19.26], [-1.04, 1.07, 19.26], [-5.15, 5.35, 20.25], [-2.54, 0.39, 20.25], [-3.09, 3.41, 20.4], [-0.49, 2.33, 20.4], [-3.9, 1.58, 21.73], [-1.3, 4.16, 21.73], [-2.11, 2.33, 23.06], [-4.72, 3.41, 23.06], [-0.06, 0.39, 23.21], [-2.66, 5.35, 23.21], [-1.59, 1.04, 24.18], [-4.18, 4.65, 24.22], [-3.27, 0.79, 25.37], [-0.62, 4.91, 25.36], [-0.67, 1.98, 25.63], [-3.2, 3.68, 25.54], [-4.17, 1.76, 26.8], [-1.53, 3.87, 26.75], [-2.7, 2.54, 27.76], [-15.53, 3.26, 27.64], [-4.68, 0.5, 27.92], [-1.98, 5.13, 27.91], [-3.82, 4.43, 28.91], [-11.64, 4.19, 7.18], [-12.45, 2.34, 7.96], [-15.04, 3.45, 8.1], [-10.56, 0.3, 8.17], [-13.07, 5.35, 8.26], [-11.97, 1.12, 9.15], [-14.57, 4.71, 9.27], [-13.68, 0.84, 10.35], [-11.07, 4.96, 10.4], [-11.07, 2.09, 10.57], [-13.66, 3.67, 10.62], [-14.58, 1.8, 11.76], [-11.97, 3.94, 11.77], [-13.08, 2.48, 12.76], [-10.47, 3.26, 12.76], [-15.13, 0.54, 12.91], [-12.53, 5.2, 12.91], [-11.71, 1.29, 14.24], [-14.32, 4.45, 14.24], [-10.9, 5.2, 15.57], [-13.51, 0.54, 15.57], [-12.96, 3.26, 15.72], [-15.56, 2.48, 15.72], [-11.45, 3.94, 16.71], [-14.06, 1.79, 16.71], [-14.97, 3.66, 17.87], [-12.37, 2.08, 17.87], [-12.37, 4.95, 18.09], [-14.97, 0.79, 18.09], [-14.06, 4.66, 19.26], [-11.45, 1.07, 19.26], [-15.56, 5.35, 20.25], [-12.96, 0.39, 20.25], [-13.51, 3.41, 20.4], [-10.9, 2.33, 20.4], [-14.32, 1.58, 21.73], [-11.71, 4.16, 21.73], [-12.53, 2.33, 23.06], [-15.13, 3.41, 23.06], [-10.47, 0.39, 23.21], [-13.08, 5.35, 23.21], [-11.98, 1.08, 24.2], [-14.58, 4.65, 24.21], [-13.64, 0.76, 25.39], [-11.05, 4.98, 25.38], [-11.08, 2.12, 25.59], [-13.61, 3.66, 25.56], [-14.65, 1.67, 26.78], [-11.92, 3.89, 26.67], [-12.99, 2.39, 27.65], [-10.35, 3.39, 27.66], [-14.95, 0.46, 28.04], [-12.45, 5.08, 28.01], [-14.25, 4.25, 29.07], [-4.64, 4.0, 48.2], [-6.59, 5.16, 48.85], [-2.68, 0.71, 46.78], [-4.64, 2.17, 46.67], [-4.63, 3.6, 44.68], [-2.68, 5.06, 44.73], [-2.68, 0.72, 42.72], [-4.64, 2.18, 42.72], [-4.64, 3.59, 40.72], [-2.68, 5.05, 40.72], [-2.68, 0.72, 38.73], [-4.64, 2.18, 38.73], [-4.64, 3.59, 36.73], [-2.68, 5.05, 36.73], [-2.7, 0.77, 34.8], [-4.66, 2.18, 34.76], [-4.72, 3.63, 32.8], [-2.7, 5.05, 32.8], [-2.67, 1.21, 31.39], [-4.66, 2.27, 30.78], [-8.54, 4.0, 48.2], [-10.5, 5.16, 48.85], [-6.59, 0.71, 46.78], [-8.54, 2.17, 46.67], [-8.54, 3.6, 44.68], [-6.59, 5.06, 44.73], [-6.59, 0.72, 42.72], [-8.54, 2.18, 42.72], [-8.54, 3.59, 40.72], [-6.59, 5.05, 40.72], [-6.59, 0.72, 38.73], [-8.54, 2.18, 38.73], [-8.54, 3.59, 36.73], [-6.59, 5.05, 36.73], [-6.63, 0.71, 34.74], [-8.56, 2.17, 34.77], [-8.71, 3.51, 32.73], [-6.67, 5.05, 32.73], [-6.74, 1.21, 31.23], [-8.76, 2.17, 30.75], [-12.45, 4.0, 48.2], [-14.4, 5.16, 48.85], [-10.49, 0.71, 46.78], [-12.45, 2.17, 46.67], [-12.44, 3.6, 44.68], [-10.49, 5.06, 44.73], [-10.49, 0.72, 42.72], [-12.44, 2.18, 42.72], [-12.44, 3.59, 40.72], [-10.49, 5.05, 40.72], [-10.49, 0.72, 38.73], [-12.44, 2.18, 38.73], [-12.44, 3.59, 36.73], [-10.49, 5.05, 36.73], [-10.46, 0.63, 34.64], [-12.42, 2.15, 34.75], [-12.19, 3.57, 32.79], [-10.47, 5.15, 32.55], [-11.86, 1.13, 28.6], [-12.48, 2.3, 30.69], [-0.74, 4.0, 48.2], [-2.69, 5.16, 48.85], [-14.4, 0.71, 46.78], [-0.73, 2.17, 46.67], [-0.73, 3.6, 44.68], [-14.4, 5.06, 44.73], [-14.4, 0.72, 42.72], [-0.73, 2.18, 42.72], [-0.73, 3.59, 40.72], [-14.4, 5.05, 40.72], [-14.4, 0.72, 38.73], [-0.73, 2.18, 38.73], [-0.73, 3.59, 36.73], [-14.4, 5.05, 36.73], [-14.37, 0.72, 34.75], [-0.72, 2.18, 34.74], [-0.7, 3.63, 32.77], [-14.33, 5.02, 32.72], [-14.45, 1.24, 31.35], [-0.78, 2.39, 30.68]], "largest_force_eV_per_A": 0.037}, "notes_on_the_results": {"warnings": ["CaNb₂O₆'s bare levels, and so the dipole, are those of its partly filled plane, and may be far from a real surface's. So may the line-up, where the crystals hardly bond.", "The joined cell has rearranged, moving an atom of Zn in ZnSe by 2.6 Å, and another search could end elsewhere.", "The crystals have begun to react or mix, and the values include that. These atoms have lost at least half of their shortest bonds to their own crystal, and are bonded to the other: 1 Zn of ZnSe (from Se to O)."]}, "run_times": ["structure search with the learned potential PET-MAD and D3 (242 atoms): 427 s on 16 vCPUs (Intel Xeon).", "r²SCAN+rVV10 potentials and edges of a bulk crystal in our DFT code, 2 runs (2 to 36 atoms): 5 to 12 s each on 16 vCPUs (AMD EPYC, Intel Xeon).", "HSE06 band edges of a bulk crystal in our DFT code (36 atoms): 21 s on 60 vCPUs (AMD EPYC).", "HSE06 band edges of a bulk crystal in our DFT code (2 atoms): 6 s on 16 vCPUs (AMD EPYC).", "r²SCAN+rVV10 relaxation of a slab in our DFT code, 3 runs (80 to 242 atoms): 84 to 1,296 s each on 16 vCPUs (AMD EPYC, Intel Xeon).", "r²SCAN+rVV10 single point of a slab in our DFT code, 3 runs (80 to 242 atoms): 79 to 428 s each on 16 vCPUs (AMD EPYC, Intel Xeon)."]}